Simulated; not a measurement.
{"property": "cleavage with guests", "host": "Ir", "host_structure": "fcc", "plane": "(1 1 1)", "guest": "Ge on Ir sites", "coverage": "3.91 per nm², which is 1 in 4 of the plane's own cells", "series": ["The cleavage of fcc Ir on (1 1 1), with guests on Ir sites, 1 in 4 cells", "The cleavage of fcc Ir on (1 1 1), with Ge on Ir sites"], "definition": "The guests lie in an ordered sheet at the cut. The work of separation is the energy to part the crystal at a cut, per unit area, and so is the sum of the two new faces' energies. The rigid one moves the two sides apart with no atom relaxed, and the traction is its slope with the opening. The relaxed work's change for each guest is the guest's energy on the new face less that in the crystal, which is the segregation energy in Rice and Wang's theory of embrittlement. A negative one weakens the crystal. The number of guests is fixed, as in a fast fracture, and every cell is neutral. The relaxed work takes them from their lowest form in the crystal to their lowest on a face, and the rigid one parts the crystal as it has relaxed around them. The rigid values are those of one cut. The cut one layer further along, or one that leaves the guests on the other half, can be weaker. Other defects of the same atoms in the crystal, such as an interstitial guest beside a vacancy, weren't searched, and may be lower. The z axis is the plane's normal, so a slab's upper face is (1 1 1).", "method": "r²SCAN in VASP 6.6.1 (a patched build), on 28 sites that are 15.5 Å thick, in a cell of 5.44 × 5.44 Å at 60°, with about 12.5 Å of vacuum once they're apart. The learned potential PET-MAD ranked the plane's cuts, of which r²SCAN's lowest was taken, and searched the clean faces for a reconstruction in this cell. It then relaxed the guest from the faces' outermost Ir sites, and from each sort of Ir site in the crystal, in 22 relaxations. r²SCAN relaxed the lowest forms, and every value and structure here is DFT's. In the crystal the plane's lattice and the cell's lean were held, and its height relaxed on the coarser mesh, so the traction at no opening isn't quite zero. The guest was given no moment of its own in its relaxations. In the guest's relaxations, the host's own atoms were given moments only on a face whose clean form has some. Proposed forms in which a layer peels off, or a whole dense plane of a clean face slides onto other sites, were left out, since in a metastable crystal they begin another phase. The slab's middle, with 4 of its atoms, was held as in the crystal. The rest was relaxed on 25 k-points, and the energy is on 75 k-points, with Methfessel–Paxton smearing of 0.16 eV and, where its faces differ, a dipole correction. A relaxation had that only if the slab has a gap and its two vacuum levels differ by over 1 eV. The closed cell has the same points in the plane, and its cut was opened by lengthening its third vector, with fewer points along that as it opens, which can move the curve's tail by up to 3% of the work. All values are from plane waves to 600 eV and the PAW datasets Ir_sv_GW and Ge_d_GW. Stresses were corrected for the basis's Pulay stress. Moments, parallel on each face, were tried on any d elements among the atoms that lose bonds. A magnetic state is given if it's over 4 meV lower, so where moments are just setting in, a traction can be too high by a few per cent of the peak. PBEsol, RPBE and r²SCAN+rVV10 repeated the key energies, and the traction at r²SCAN's peak, as single points on its structures, strained to their own lattices, but for r²SCAN+rVV10, which is on r²SCAN's. The other functionals had the starting moments of r²SCAN's magnetic states, and tried no others. Bader's charges are from critic2. Neighbours are listed out to 3.32 Å, or to 1.22 times the nearest one's distance if that is more, and gaps are those on the k-mesh. There is no spin–orbit coupling, zero-point motion or temperature.", "known_errors": "On the cases calculated so far, the main method missed its check against published measurements, most of them taken from abstracts or at second hand: against solutes' measured enthalpies of segregation to elements' surfaces, the sign was right in 63 of 69. The size was off by 85% (0.33 eV) at the median of 30, and typically 1.7 times the measured one, and the order was right in 87% of the pairs whose measurements differ by over 30%. In a few tests, a finer k-mesh, a thicker slab or single points in a second code, our DFT code, moved a guest's change in the relaxed work by about 0.01 eV, or under 1% of its cell's work. A harder search of 9 random cases moved none by over 0.01 eV. Those forms are included, but a face, or a guest on a site, may have a lower one too. The changes in the rigid work and the traction depend far more on the guest's form, and on how it lies to the cut: with N in AlN, two equally low forms give the first as 0.0 and −1.0 eV. ", "change_in_the_relaxed_work_eV_per_guest": {"r2SCAN": -1.11, "PBEsol": -1.12, "RPBE": -1.05, "r2SCAN+rVV10": -1.16}, "agreement_on_that_change": "The methods agree on the sign. They span 0.11 eV, or 10% of their mean size.", "change_in_the_relaxed_work_percent": {"r2SCAN": -13.8, "PBEsol": -13.2, "RPBE": -15.5, "r2SCAN+rVV10": -12.3}, "change_in_the_rigid_work_eV_per_guest": {"r2SCAN": -0.98, "PBEsol": -1.0, "RPBE": -0.92, "r2SCAN+rVV10": -1.04}, "change_in_the_peak_traction_percent": {"r2SCAN": -13.8, "PBEsol": -14.0, "RPBE": -15.1, "r2SCAN+rVV10": -13.3}, "agreement_on_the_traction's_change": "The methods agree on the sign. They span 1.8 percentage points, or 13% of their mean size.", "relaxed_work_of_separation_J_per_m2": {"with_guests": {"r2SCAN": 4.34, "PBEsol": 4.62, "RPBE": 3.51, "r2SCAN+rVV10": 5.17}, "clean": {"r2SCAN": 5.04, "PBEsol": 5.33, "RPBE": 4.15, "r2SCAN+rVV10": 5.9}}, "peak_traction_GPa": {"with_guests": {"r2SCAN": 36.6, "PBEsol": 38.4, "RPBE": 31.7, "r2SCAN+rVV10": 39.1}, "clean": {"r2SCAN": 42.5, "PBEsol": 44.7, "RPBE": 37.3, "r2SCAN+rVV10": 45.1}}, "cut": {"bonds_broken_in_the_cell": "12 Ir–Ir of 2.72 Å", "outermost_atoms": "4 Ir on both faces", "gap_between_its_atomic_planes_ang": 2.22}, "perfect_crystal_r2SCAN": {"space_group": "Fm-3m (225)", "conventional_cell_to_which_the_indices_refer": {"a_ang": 3.843}, "atoms": [{"element": "Ir", "neighbours_ang": "12 Ir at 2.718", "bader_charge_e": 0.0}]}, "guest_in_the_crystal_r2SCAN": {"distance_from_the_cut's_middle_ang": 1.11, "neighbours_ang": "12 Ir at 2.720", "bader_charge_e": 0.81, "expansion_along_the_normal_on_the_coarser_mesh_ang": 0.02, "that_on_the_finer_mesh_estimated_from_its_remaining_stress_ang": 0.0, "starts_on_the_coarser_mesh": [{"start": "one of the search's", "ended": "as the one given"}], "structure": {"cell_ang": [[5.435, 0.0, 0.0], [2.718, 4.707, 0.0], [-2.718, -1.569, 15.554]], "atoms_ang": ["Ir 1.359 0.785 1.104", "Ir 2.718 1.569 3.330", "Ir 4.077 2.354 5.557", "Ir 5.438 3.139 7.782", "Ir 6.794 3.923 9.987", "Ir 8.148 4.704 12.222", "Ir 2.713 3.141 1.110", "Ir 4.077 3.922 3.330", "Ir 5.438 4.706 5.550", "Ir 6.794 5.489 7.782", "Ir 8.154 6.276 10.002", "Ir 9.512 7.067 12.222", "Ir 10.871 7.845 14.443", "Ir 4.077 0.779 1.110", "Ir 5.435 1.569 3.330", "Ir 6.794 2.356 5.550", "Ir 8.151 3.139 7.782", "Ir 9.512 3.923 10.002", "Ir 10.876 4.704 12.222", "Ir 12.230 5.492 14.443", "Ir 5.441 3.141 1.110", "Ir 6.794 3.923 3.345", "Ir 8.151 4.706 5.550", "Ir 9.512 5.492 7.775", "Ir 10.870 6.276 10.002", "Ir 12.230 7.061 12.228", "Ir 13.589 7.845 14.443", "Ge 9.512 5.492 14.443"]}}, "guest_on_a_face_r2SCAN": {"face": "upper", "height_over_the_host's_outermost_atom_ang": 0.23, "neighbours_ang": "3 Ir at 2.557, 3 Ir at 2.864, 3 Ir at 2.897", "bader_charge_e": 0.63, "work_function_eV": {"upper_face": 5.13, "lower_face": 5.53}, "starts_on_the_coarser_mesh": [{"start": "one of the search's", "ended": "as the one given"}], "structure": {"cell_ang": [[5.435, 0.0, 0.0], [2.718, 4.707, 0.0], [0.0, 0.0, 25.8]], "atoms_ang": ["Ir 1.360 0.784 6.300", "Ir 2.720 1.569 8.462", "Ir 4.077 2.353 10.677", "Ir 5.436 3.138 12.907", "Ir 6.795 3.922 15.104", "Ir 8.164 4.699 17.340", "Ir 2.719 3.139 6.301", "Ir 4.077 3.921 8.462", "Ir 5.436 4.707 10.673", "Ir 6.795 5.491 12.907", "Ir 8.155 6.276 15.134", "Ir 9.501 7.055 17.340", "Ir 10.793 7.693 19.513", "Ir 4.076 0.784 6.301", "Ir 5.435 1.569 8.462", "Ir 6.795 2.353 10.673", "Ir 8.154 3.138 12.907", "Ir 9.512 3.923 15.134", "Ir 10.873 4.719 17.340", "Ir 12.401 5.499 19.513", "Ir 5.437 3.136 6.301", "Ir 6.795 3.922 8.468", "Ir 8.154 4.707 10.673", "Ir 9.513 5.491 12.907", "Ir 10.871 6.274 15.134", "Ir 12.231 7.060 17.365", "Ir 13.497 7.989 19.513", "Ge 9.513 5.491 19.740"]}}, "clean_slab_r2SCAN": {"work_function_eV": 5.52, "largest_move_from_the_crystal's_sites_ang": 0.06}, "rigid_opening_with_guests_r2SCAN": {"columns": ["opening_ang", "energy_J_per_m2", "traction_GPa"], "rows": ["0 | 0.0 | 0.56", "0.25 | 0.492 | 32.2", "0.45 | 1.201 | 36.6", "0.65 | 1.909 | 33.3", "0.9 | 2.653 | 26.1", "1.4 | 3.618 | 13.4", "2.2 | 4.244 | 3.91", "apart | 4.501 | –"]}, "rigid_opening_clean_r2SCAN": {"columns": ["opening_ang", "energy_J_per_m2", "traction_GPa"], "rows": ["0 | 0.0 | 0.13", "0.25 | 0.559 | 36.9", "0.45 | 1.374 | 42.5", "0.65 | 2.193 | 38.8", "0.9 | 3.059 | 30.3", "1.4 | 4.162 | 15.0", "2.2 | 4.844 | 4.21", "apart | 5.117 | –"]}, "run_times": ["r²SCAN relaxation of the crystal, in VASP (1 atoms): 229 s on 16 vCPUs (AMD EPYC).", "a search of cuts and their faces on the learned potential PET-MAD (7 atoms): 72 s on 16 vCPUs (Intel Xeon).", "r²SCAN relaxation of a slab, in VASP (7 atoms): 129 s on 16 vCPUs (AMD EPYC).", "r²SCAN trial of moments, in VASP (7 atoms): 237 s on 16 vCPUs (Intel Xeon).", "r²SCAN relaxation of a slab, from a shake, in VASP (7 atoms): 463 s on 16 vCPUs (Intel Xeon).", "a search of faces in a wider cell on the learned potential PET-MAD (28 atoms): 228 s on 16 vCPUs (AMD EPYC).", "r²SCAN relaxation of a slab, in VASP, 2 runs (28 atoms): 318 to 2,293 s each on 32 vCPUs (AMD EPYC).", "r²SCAN trial of moments, in VASP (28 atoms): 802 s on 32 vCPUs (AMD EPYC).", "r²SCAN relaxation of a slab, from a shake, in VASP (28 atoms): 2,228 s on 32 vCPUs (AMD EPYC).", "a search of a guest's sites on the learned potential PET-MAD (28 atoms): 95 s on 16 vCPUs (AMD EPYC).", "r²SCAN single point of the closed cell, in VASP, 3 runs (28 atoms): 291 to 874 s each on 32 vCPUs (AMD EPYC).", "r²SCAN single point of a slab, in VASP, 4 runs (28 atoms): 867 to 2,742 s each on 32 vCPUs (AMD EPYC, Intel Xeon).", "r²SCAN single point of a partly opened cut, in VASP, 12 runs (28 atoms): 497 to 1,535 s each on 32 vCPUs (AMD EPYC, Intel Xeon).", "PBEsol relaxation of the crystal, in VASP (1 atoms): 30 s on 16 vCPUs (AMD EPYC).", "PBEsol single point of the closed cell, in VASP, 2 runs (28 atoms): 295 to 387 s each on 32 vCPUs (AMD EPYC).", "PBEsol single point of a slab, in VASP, 4 runs (28 atoms): 320 to 1,435 s each on 32 vCPUs (AMD EPYC, Intel Xeon).", "PBEsol single point of a partly opened cut, in VASP, 2 runs (28 atoms): 283 to 516 s each on 32 vCPUs (AMD EPYC, Intel Xeon).", "RPBE relaxation of the crystal, in VASP (1 atoms): 33 s on 16 vCPUs (AMD EPYC).", "RPBE single point of the closed cell, in VASP, 2 runs (28 atoms): 279 to 386 s each on 32 vCPUs (AMD EPYC).", "RPBE single point of a slab, in VASP, 4 runs (28 atoms): 313 to 1,053 s each on 32 vCPUs (AMD EPYC, Intel Xeon).", "RPBE single point of a partly opened cut, in VASP, 2 runs (28 atoms): 412 to 582 s each on 32 vCPUs (AMD EPYC).", "r²SCAN+rVV10 single point of the closed cell, in VASP, 2 runs (28 atoms): 389 to 701 s each on 32 vCPUs (AMD EPYC, Intel Xeon).", "r²SCAN+rVV10 single point of a slab, in VASP, 4 runs (28 atoms): 949 to 1,433 s each on 32 vCPUs (AMD EPYC, Intel Xeon).", "r²SCAN+rVV10 single point of a partly opened cut, in VASP, 2 runs (28 atoms): 936 to 1,017 s each on 32 vCPUs (AMD EPYC, Intel Xeon).", "r²SCAN relaxation of the crystal with its guest, in VASP (28 atoms): 872 s on 32 vCPUs (AMD EPYC)."]}